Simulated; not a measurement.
{"material": "I4₁/amd HfSiO₄(101) on P-4m2 AlInP₂(112) [zincblende (110)]", "family": "junctions of semiconductors and insulators", "design": {"substrate": "AlInP2", "film": "HfSiO4", "fit": 1}, "method": "One abrupt interface between two stoichiometric slabs in vacuum, at 0 K, with the film strained to the substrate. Indices are on the axes of each space group's standard setting. Each crystal was relaxed beforehand in r²SCAN+rVV10 in VASP. The learned potential PET-MAD ranked its faces and endings, and with D3 chose the arrangement, and but for magnetic metals and some other magnets set the film's thinning and inner displacements and each slab's far face, which DFT holds as they are. r²SCAN+rVV10 in our DFT code (PAW, 480 eV, dipole correction) relaxed up to 6 Å on each side of the interface, and the same atoms of each slab alone, for up to three pairs of endings. The values are those of the pair with the highest work of separation less the cost of its two cuts, which is the potential's less what the bare slabs gain in DFT. Band edges are those of the unstrained bulk crystals in HSE06, plus any spin–orbit shift from r²SCAN in VASP, lined up by the atoms' potentials in each slab's middle, and followed to the interface along any field there.", "check_against_measurements": {"summary": "The valence offsets were compared with published measurements on 103 pairs, whatever face was measured, and the conduction offsets on 40, many of them derived from measured gaps. They were 0.91 and 0.93 eV off (root mean square). Half of the valence offsets were within 0.38 eV, but 19 missed by over 1 eV, and the worst by 3.9 eV. Sorted afterwards, those with a face that is said to be made neutral by a partly filled plane, or with a warning of a field, did no better than predicting no change, and those with a gap of over 6 eV were about 1.2 eV off. The work and the dipole are unchecked. About a fifth of the library was added after this comparison: most of its magnets, ordered alloys and semimetals, every crystal of over 24 atoms, and those with Pr, Nd or a noble gas.", "properties": {"valence offset": {"bar": "missed, with a mean error in a change of 0.92 eV, against a bar of 0.35 and 1.76 for predicting no change", "least_change_taken_as_resolved": "0.95 eV"}, "conduction offset": {"bar": "missed, with a mean error in a change of 0.70 eV, against a bar of 0.35 and 1.42 for predicting no change", "least_change_taken_as_resolved": "0.95 eV"}}}, "warnings": ["AlInP₂ is a small ordered cell, which stands for a crystal whose mixed atoms are usually disordered. Its gap and band edges may differ from a random one's by a few tenths of an eV.", "Nothing tests how far the two crystals would react in time, or whether this interface could be grown. Other faces, endings or oxygen contents can give very different values."], "substrate": {"formula": "AlInP2", "space_group": "P-4m2", "lattice_lengths_A": [4.0, 4.0, 5.688], "face": "(112)", "cells_in_the_ending": 1, "outer_planes_before_relaxing": "AlInP₂, AlInP₂ at 2.1 Å", "on_the_relaxed_bare_face": "each element's outermost atom lies at a depth of 0.0 Å for P, 0.7 Å for In and 0.8 Å for Al", "hse06_gap_eV": 2.19, "r2scan_rvv10_gap_without_spin_orbit_coupling_eV": 1.84, "spin_orbit_coupling_included": true, "bare_ionisation_energy_eV": 5.84, "bare_electron_affinity_eV": 3.65}, "film": {"formula": "HfSiO4", "space_group": "I4_1/amd", "lattice_lengths_A": [6.557, 6.557, 5.963], "face": "(101)", "cells_in_the_ending": 1, "outer_planes_before_relaxing": "Hf, O₃ at 0.4 Å, SiO at 1.1 Å, SiO at 2.2 Å", "on_the_relaxed_bare_face": "each element's outermost atom lies at a depth of 0.0 Å for O, 0.2 Å for Hf and 0.7 Å for Si", "note": "The lattice lengths are the unstrained crystal's, and the bare levels the strained film's.", "hse06_gap_eV": 7.29, "r2scan_rvv10_gap_without_spin_orbit_coupling_eV": 6.06, "spin_orbit_coupling_included": true, "bare_ionisation_energy_eV": 7.45, "bare_electron_affinity_eV": 0.16}, "fit": "3 cells of HfSiO₄(101) on 2 of AlInP₂(112), with [1-1-1] along [1-10], in 90.7 Å² and 252 atoms; the film is strained by +4.3% and −0.2% in the plane and −1.7% along its normal", "values": {"valence_offset_eV": -2.73, "conduction_offset_eV": 2.37, "work_of_separation_J_per_m2": 0.81, "shortest_distance_across_A": 1.85, "interface_dipole_eV": -1.12, "alignment": "straddling (type I), with the lower conduction edge in AlInP₂ and the higher valence edge in AlInP₂"}, "standard_errors": {}, "definitions": {"valence_offset_eV": "The film's valence edge less the substrate's.", "conduction_offset_eV": "The film's conduction edge less the substrate's.", "work_of_separation_J_per_m2": "The energy to part the interface into two relaxed slabs, with the film still strained.", "shortest_distance_across_A": "The shortest distance between an atom of the substrate and one of the film.", "interface_dipole_eV": "How far joining raises the film's levels against the substrate's, from where a common vacuum level puts them."}, "search": ["the learned potential PET-MAD, with D3's dispersion, relaxed 32 placings, and has a work of separation of 0.78 J/m² for this one", "AlInP₂ ends, before relaxing and in one cell of its face, in AlInP₂, AlInP₂ at 2.1 Å", "HfSiO₄ ends, before relaxing and in one cell of its face, in Hf, O₃ at 0.4 Å, SiO at 1.1 Å, SiO at 2.2 Å", "AlInP₂'s indices are on its ordered cell's axes, and its (112) is the (110) face of its parent zincblende"], "other_endings": [], "bonding": "shortest distance across 1.85 Å (O–Al, the film's atom first); contacts within 1.17 times their covalent radii and 0.7 Å of both atoms' shortest: O–Al 2.2 per nm² at 1.85–1.87 Å, Hf–P 4.4 per nm² at 2.58–2.90 Å, Hf–In 1.1 per nm² at 3.40 Å", "structure": {"cell_A": [[5.656, 0.0, 0.0], [0.0, 16.043, 0.0], [0.0, 0.0, 51.84]], "symbols": "P In Al P P In Al P P In Al P P In Al P P In Al P P In Al P P In Al P P In Al P P In Al P P In Al P P In Al P P In Al P P In Al P P In Al P P In Al P P In Al P P In Al P P In Al P Hf O O O O Si Si O O O O Hf Hf O O O O Si Si O O O O Hf Hf O O O O Si Si O O O O Hf Hf O O O O Si Si O O O O Hf Hf O O O O Si Si O O O O Hf Hf O O O O Si Si O O O O Hf Hf O O O O Si Si O O O O Hf Hf O O O O Si Si O O O O Hf Hf O O O O Si Si O O O O Hf Hf O O O O Si Si O O O O Hf Hf O O O O Si Si O O O O Hf Hf O O O O Si Si O O O O Hf Hf O O O O Si Si O O O O Hf Hf O O O O Si Si O O O O Hf Hf O O O O Si Si O O O O Hf", "substrate_atoms": 72, "positions_from_the_learned_potential_A": [[4.18, 5.84, 6.56], [5.26, 7.99, 7.24], [5.23, 3.91, 7.29], [3.98, 2.04, 6.72], [1.39, 3.85, 8.76], [2.83, 5.94, 8.74], [2.82, 1.95, 8.78], [1.42, 0.02, 8.95], [4.22, 1.86, 10.74], [5.63, 3.96, 10.88], [5.64, 7.96, 10.87], [4.2, 6.05, 10.91], [1.41, 7.88, 12.76], [2.83, 1.95, 12.85], [2.83, 5.96, 12.85], [1.41, 4.05, 12.94], [4.24, 5.88, 14.77], [5.66, 7.98, 14.86], [-0.0, 3.97, 14.86], [4.24, 2.05, 14.95], [1.41, 3.89, 16.77], [2.83, 5.98, 16.86], [2.83, 1.97, 16.86], [1.41, 0.06, 16.95], [4.26, 1.89, 18.7], [5.63, 3.99, 18.88], [5.65, 8.0, 18.93], [4.19, 6.07, 18.99], [1.37, 7.83, 20.92], [2.78, 2.04, 20.72], [2.68, 5.85, 20.86], [1.21, 3.99, 21.1], [3.79, 5.58, 22.88], [5.53, 0.02, 22.24], [5.25, 3.72, 22.99], [3.97, 1.8, 22.87], [4.18, 13.87, 6.56], [5.26, 16.01, 7.24], [5.23, 11.93, 7.29], [3.98, 10.06, 6.72], [1.39, 11.87, 8.76], [2.83, 13.96, 8.74], [2.82, 9.97, 8.78], [1.42, 8.04, 8.95], [4.22, 9.88, 10.74], [5.63, 11.98, 10.88], [5.64, 15.98, 10.87], [4.2, 14.07, 10.91], [1.41, 15.9, 12.76], [2.83, 9.97, 12.85], [2.83, 13.98, 12.85], [1.41, 12.07, 12.94], [4.24, 13.9, 14.77], [5.66, 16.0, 14.86], [-0.0, 11.99, 14.86], [4.24, 10.07, 14.95], [1.41, 11.91, 16.77], [2.83, 14.0, 16.86], [2.83, 9.99, 16.86], [1.41, 8.08, 16.95], [4.19, 9.89, 18.84], [0.07, 11.93, 18.96], [5.64, 15.99, 18.77], [4.32, 14.05, 18.89], [1.56, 15.9, 20.51], [2.81, 9.99, 21.04], [3.0, 14.03, 20.83], [1.56, 12.2, 21.04], [4.19, 14.09, 22.84], [5.18, 7.68, 22.8], [0.13, 12.41, 22.94], [4.78, 10.2, 22.64], [0.8, 13.73, 45.1], [2.18, 15.17, 45.28], [5.56, 11.95, 45.27], [2.47, 12.55, 44.86], [4.83, 14.9, 44.48], [5.33, 10.52, 44.56], [2.43, 12.59, 43.28], [1.05, 13.56, 43.1], [5.18, 10.63, 42.89], [3.73, 13.15, 42.5], [2.33, 11.17, 42.49], [5.08, 14.71, 42.18], [4.11, 11.39, 41.16], [5.51, 12.91, 40.81], [1.24, 14.91, 40.81], [4.05, 15.45, 40.55], [2.55, 12.54, 40.04], [1.19, 13.47, 40.05], [3.88, 15.57, 38.94], [4.4, 11.15, 38.95], [1.01, 13.59, 38.45], [1.44, 10.77, 38.17], [3.8, 14.16, 38.13], [2.87, 12.28, 37.86], [5.6, 14.34, 36.8], [3.27, 10.5, 36.49], [4.68, 12.46, 36.52], [1.81, 13.03, 36.21], [4.07, 15.47, 35.71], [4.6, 11.05, 35.71], [1.63, 13.15, 34.61], [0.28, 14.08, 34.61], [4.42, 11.17, 34.11], [2.97, 13.69, 33.83], [1.55, 11.74, 33.8], [4.4, 15.2, 33.52], [3.36, 11.92, 32.46], [4.8, 13.43, 32.15], [0.55, 15.39, 32.18], [5.22, 10.61, 31.87], [1.83, 13.05, 31.37], [0.47, 13.97, 31.38], [5.05, 10.73, 30.27], [3.69, 11.66, 30.27], [0.32, 14.1, 29.75], [0.73, 11.27, 29.53], [3.1, 14.65, 29.5], [2.12, 12.81, 29.16], [4.88, 14.86, 28.1], [2.53, 11.02, 27.86], [3.89, 13.03, 27.85], [1.02, 13.43, 27.36], [5.22, 10.68, 27.24], [3.84, 11.6, 27.1], [0.83, 13.7, 25.75], [5.11, 14.62, 25.88], [3.76, 11.6, 25.51], [2.05, 14.44, 25.05], [0.6, 12.35, 24.71], [5.35, 10.37, 25.17], [4.57, 3.04, 45.1], [0.3, 4.48, 45.28], [3.68, 1.26, 45.27], [0.58, 1.86, 44.86], [2.94, 4.2, 44.48], [3.44, 15.87, 44.56], [0.54, 1.89, 43.28], [4.83, 2.86, 43.1], [3.29, 15.98, 42.89], [1.85, 2.45, 42.5], [0.44, 0.48, 42.49], [3.19, 4.02, 42.18], [2.22, 0.69, 41.16], [3.63, 2.22, 40.81], [5.01, 4.21, 40.81], [2.17, 4.75, 40.55], [0.66, 1.85, 40.04], [4.96, 2.77, 40.05], [1.99, 4.88, 38.94], [2.52, 0.45, 38.95], [4.78, 2.89, 38.45], [5.21, 0.07, 38.17], [1.91, 3.47, 38.13], [0.99, 1.58, 37.86], [3.72, 3.65, 36.8], [1.38, 15.85, 36.49], [2.79, 1.76, 36.52], [5.58, 2.33, 36.21], [2.19, 4.78, 35.71], [2.71, 0.35, 35.71], [5.4, 2.46, 34.61], [4.05, 3.38, 34.61], [2.53, 0.47, 34.11], [1.08, 3.0, 33.83], [5.32, 1.04, 33.8], [2.51, 4.51, 33.52], [1.47, 1.23, 32.46], [2.91, 2.74, 32.15], [4.32, 4.69, 32.18], [3.34, 15.96, 31.87], [5.6, 2.36, 31.37], [4.24, 3.28, 31.38], [3.16, 0.04, 30.27], [1.8, 0.96, 30.27], [4.1, 3.41, 29.76], [4.48, 0.61, 29.48], [1.25, 3.94, 29.5], [0.29, 2.1, 29.17], [3.06, 4.14, 28.15], [0.64, 0.36, 27.79], [2.11, 2.3, 27.83], [5.0, 3.06, 27.46], [3.26, 15.9, 27.16], [1.97, 0.89, 27.02], [4.75, 2.96, 25.85], [3.35, 3.89, 25.84], [1.97, 1.04, 25.43], [0.21, 3.68, 24.74], [4.69, 1.43, 25.44], [3.54, 15.82, 25.05], [2.69, 8.38, 45.1], [4.07, 9.82, 45.28], [1.79, 6.6, 45.27], [4.35, 7.21, 44.86], [1.05, 9.55, 44.48], [1.56, 5.18, 44.56], [4.31, 7.24, 43.28], [2.94, 8.21, 43.1], [1.4, 5.28, 42.89], [5.62, 7.8, 42.5], [4.21, 5.82, 42.49], [1.31, 9.37, 42.18], [0.34, 6.04, 41.16], [1.74, 7.57, 40.81], [3.13, 9.56, 40.81], [0.28, 10.1, 40.55], [4.43, 7.2, 40.04], [3.07, 8.12, 40.05], [0.11, 10.22, 38.94], [0.63, 5.8, 38.95], [2.89, 8.24, 38.45], [3.32, 5.42, 38.17], [0.03, 8.81, 38.13], [4.76, 6.93, 37.86], [1.83, 9.0, 36.8], [5.16, 5.16, 36.49], [0.91, 7.11, 36.52], [3.7, 7.68, 36.21], [0.3, 10.12, 35.71], [0.83, 5.7, 35.71], [3.52, 7.8, 34.61], [2.16, 8.73, 34.61], [0.65, 5.82, 34.11], [4.85, 8.35, 33.83], [3.44, 6.39, 33.8], [0.63, 9.86, 33.52], [5.24, 6.58, 32.46], [1.03, 8.08, 32.15], [2.44, 10.04, 32.18], [1.45, 5.26, 31.87], [3.72, 7.7, 31.37], [2.36, 8.63, 31.38], [1.28, 5.38, 30.27], [5.57, 6.31, 30.27], [2.19, 8.74, 29.78], [2.61, 5.93, 29.49], [4.99, 9.29, 29.5], [4.03, 7.45, 29.18], [1.13, 9.51, 28.18], [4.38, 5.73, 27.75], [0.16, 7.67, 27.77], [2.89, 8.23, 27.54], [1.42, 5.23, 27.13], [0.07, 6.24, 26.98], [2.76, 8.36, 25.92], [1.44, 9.36, 25.84], [0.05, 6.24, 25.37], [4.15, 8.83, 25.29], [2.52, 6.95, 25.2], [1.85, 5.15, 25.12]], "relaxed_positions_A": [[4.18, 5.84, 6.56], [5.26, 7.99, 7.24], [5.23, 3.91, 7.29], [3.98, 2.04, 6.72], [1.39, 3.85, 8.76], [2.83, 5.94, 8.74], [2.82, 1.95, 8.78], [1.42, 0.02, 8.95], [4.22, 1.86, 10.74], [5.63, 3.96, 10.88], [5.64, 7.96, 10.87], [4.2, 6.05, 10.91], [1.41, 7.88, 12.76], [2.83, 1.95, 12.85], [2.83, 5.96, 12.85], [1.41, 4.05, 12.94], [4.24, 5.88, 14.77], [5.66, 7.98, 14.86], [0.0, 3.97, 14.86], [4.24, 2.05, 14.95], [1.41, 3.89, 16.77], [2.83, 5.98, 16.86], [2.83, 1.97, 16.86], [1.41, 0.06, 16.95], [4.26, 1.89, 18.71], [5.62, 3.99, 18.87], [5.66, 7.99, 18.98], [4.18, 6.06, 19.0], [1.28, 7.8, 21.07], [2.77, 2.04, 20.72], [2.66, 5.9, 20.86], [1.2, 3.98, 21.11], [3.74, 5.52, 22.89], [5.58, -0.01, 22.26], [5.24, 3.7, 22.96], [3.97, 1.75, 22.86], [4.18, 13.87, 6.56], [5.26, 16.01, 7.24], [5.23, 11.93, 7.29], [3.98, 10.06, 6.72], [1.39, 11.87, 8.76], [2.83, 13.96, 8.74], [2.82, 9.97, 8.78], [1.42, 8.04, 8.95], [4.22, 9.88, 10.74], [5.63, 11.98, 10.88], [5.64, 15.98, 10.87], [4.2, 14.07, 10.91], [1.41, 15.9, 12.76], [2.83, 9.97, 12.85], [2.83, 13.98, 12.85], [1.41, 12.07, 12.94], [4.24, 13.9, 14.77], [5.66, 16.0, 14.86], [0.0, 11.99, 14.86], [4.24, 10.07, 14.95], [1.41, 11.91, 16.77], [2.83, 14.0, 16.86], [2.83, 9.99, 16.86], [1.41, 8.08, 16.95], [4.19, 9.88, 18.86], [0.08, 11.9, 18.96], [5.63, 15.98, 18.77], [4.34, 14.03, 18.88], [1.58, 15.89, 20.51], [2.82, 9.91, 21.07], [3.01, 14.02, 20.81], [1.6, 12.16, 21.05], [4.18, 14.09, 22.86], [5.13, 7.61, 23.26], [0.13, 12.4, 22.9], [4.9, 10.17, 22.6], [0.81, 13.76, 45.05], [2.19, 15.2, 45.23], [5.57, 11.98, 45.22], [2.48, 12.58, 44.81], [4.83, 14.93, 44.43], [5.33, 10.55, 44.51], [2.43, 12.62, 43.23], [1.06, 13.59, 43.06], [5.18, 10.66, 42.84], [3.74, 13.18, 42.45], [2.33, 11.2, 42.44], [5.09, 14.74, 42.13], [4.12, 11.42, 41.12], [5.52, 12.94, 40.76], [1.25, 14.94, 40.76], [4.06, 15.48, 40.5], [2.55, 12.57, 40.0], [1.19, 13.5, 40.0], [3.88, 15.6, 38.9], [4.41, 11.18, 38.9], [1.01, 13.62, 38.4], [1.44, 10.8, 38.12], [3.8, 14.19, 38.08], [2.88, 12.31, 37.81], [5.61, 14.37, 36.75], [3.28, 10.53, 36.44], [4.68, 12.49, 36.47], [1.82, 13.06, 36.16], [4.08, 15.5, 35.66], [4.6, 11.08, 35.67], [1.64, 13.18, 34.56], [0.28, 14.11, 34.56], [4.43, 11.2, 34.06], [2.97, 13.72, 33.78], [1.56, 11.77, 33.75], [4.41, 15.23, 33.47], [3.36, 11.95, 32.41], [4.8, 13.46, 32.11], [0.56, 15.42, 32.14], [5.23, 10.64, 31.82], [1.84, 13.08, 31.32], [0.48, 14.0, 31.33], [5.05, 10.76, 30.22], [3.69, 11.69, 30.23], [0.32, 14.13, 29.7], [0.74, 11.3, 29.49], [3.11, 14.67, 29.46], [2.12, 12.84, 29.11], [4.87, 14.89, 28.05], [2.54, 11.04, 27.83], [3.9, 13.04, 27.81], [1.03, 13.45, 27.32], [5.23, 10.69, 27.2], [3.85, 11.61, 27.06], [0.83, 13.74, 25.71], [5.1, 14.64, 25.86], [3.75, 11.59, 25.47], [2.03, 14.5, 25.0], [0.6, 12.38, 24.7], [5.38, 10.42, 25.11], [4.58, 3.07, 45.05], [0.3, 4.51, 45.23], [3.68, 1.29, 45.22], [0.59, 1.89, 44.81], [2.95, 4.23, 44.43], [3.45, 15.9, 44.51], [0.55, 1.92, 43.23], [4.83, 2.89, 43.06], [3.3, 16.01, 42.84], [1.85, 2.48, 42.45], [0.45, 0.51, 42.44], [3.2, 4.05, 42.13], [2.23, 0.72, 41.12], [3.63, 2.25, 40.76], [5.02, 4.24, 40.76], [2.17, 4.78, 40.5], [0.67, 1.88, 40.0], [4.96, 2.8, 40.0], [2.0, 4.91, 38.9], [2.52, 0.48, 38.9], [4.78, 2.92, 38.4], [5.21, 0.1, 38.12], [1.92, 3.5, 38.08], [0.99, 1.61, 37.81], [3.72, 3.68, 36.75], [1.39, 15.88, 36.44], [2.8, 1.79, 36.47], [5.59, 2.36, 36.16], [2.19, 4.81, 35.66], [2.72, 0.38, 35.67], [5.41, 2.49, 34.56], [4.05, 3.41, 34.56], [2.54, 0.5, 34.06], [1.09, 3.03, 33.78], [5.33, 1.08, 33.75], [2.52, 4.54, 33.47], [1.48, 1.26, 32.41], [2.92, 2.77, 32.11], [4.33, 4.72, 32.14], [3.34, 15.99, 31.82], [5.61, 2.39, 31.32], [4.25, 3.31, 31.33], [3.17, 0.07, 30.22], [1.81, 0.99, 30.23], [4.09, 3.45, 29.72], [4.48, 0.64, 29.44], [1.25, 3.98, 29.46], [0.29, 2.12, 29.12], [3.05, 4.18, 28.1], [0.64, 0.39, 27.76], [2.12, 2.33, 27.81], [5.02, 3.1, 27.44], [3.25, 15.92, 27.13], [1.98, 0.92, 26.98], [4.76, 2.98, 25.82], [3.35, 3.91, 25.82], [1.97, 1.08, 25.39], [0.2, 3.71, 24.72], [4.71, 1.44, 25.46], [3.54, 15.86, 24.98], [2.69, 8.41, 45.05], [4.07, 9.85, 45.23], [1.8, 6.63, 45.22], [4.36, 7.24, 44.81], [1.06, 9.58, 44.43], [1.56, 5.21, 44.51], [4.32, 7.27, 43.23], [2.95, 8.24, 43.06], [1.41, 5.31, 42.84], [5.62, 7.83, 42.45], [4.22, 5.85, 42.44], [1.31, 9.4, 42.13], [0.34, 6.07, 41.12], [1.75, 7.6, 40.76], [3.14, 9.59, 40.76], [0.29, 10.13, 40.5], [4.44, 7.23, 40.0], [3.08, 8.15, 40.0], [0.11, 10.25, 38.9], [0.64, 5.83, 38.9], [2.9, 8.27, 38.4], [3.33, 5.45, 38.12], [0.03, 8.84, 38.08], [4.76, 6.96, 37.81], [1.84, 9.03, 36.75], [5.16, 5.19, 36.44], [0.91, 7.14, 36.47], [3.7, 7.71, 36.16], [0.31, 10.15, 35.66], [0.83, 5.73, 35.67], [3.52, 7.83, 34.56], [2.17, 8.76, 34.56], [0.65, 5.85, 34.06], [4.86, 8.38, 33.78], [3.45, 6.42, 33.75], [0.63, 9.89, 33.47], [5.25, 6.61, 32.41], [1.03, 8.11, 32.11], [2.44, 10.07, 32.14], [1.46, 5.29, 31.82], [3.72, 7.73, 31.32], [2.36, 8.66, 31.33], [1.28, 5.41, 30.22], [5.58, 6.34, 30.23], [2.19, 8.77, 29.73], [2.61, 5.97, 29.43], [5.0, 9.31, 29.46], [4.04, 7.48, 29.12], [1.14, 9.54, 28.13], [4.39, 5.77, 27.67], [0.18, 7.69, 27.72], [2.92, 8.27, 27.5], [1.41, 5.25, 27.05], [0.08, 6.28, 26.9], [2.78, 8.37, 25.88], [1.46, 9.37, 25.79], [0.08, 6.33, 25.27], [4.19, 8.81, 25.23], [2.55, 6.94, 25.19], [1.89, 5.13, 25.02]], "largest_force_eV_per_A": 0.038}, "run_times": ["structure search with the learned potential PET-MAD and D3 (252 atoms): 667 s on 16 vCPUs (AMD EPYC).", "r²SCAN+rVV10 potentials and edges of a bulk crystal in our DFT code, 2 runs (4 to 12 atoms): 5 to 7 s each on 16 vCPUs (AMD EPYC).", "HSE06 band edges of a bulk crystal in our DFT code, 2 runs (4 to 12 atoms): 7 to 29 s each on 16 vCPUs (AMD EPYC, Intel Xeon).", "r²SCAN+rVV10 relaxation of a slab in our DFT code, 3 runs (72 to 252 atoms): 80 to 1,042 s each on 16 vCPUs (Intel Xeon).", "r²SCAN+rVV10 single point of a slab in our DFT code, 3 runs (72 to 252 atoms): 59 to 447 s each on 16 vCPUs (Intel Xeon)."]}